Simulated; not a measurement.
{"material": "Fddd TiSi₂(111) on Pnma YScO₃(001)", "family": "metals on semiconductors and insulators", "design": {"substrate": "YScO3", "film": "TiSi2", "fit": 1}, "method": "One abrupt interface between two stoichiometric slabs in vacuum, at 0 K, with the film strained to the substrate. Indices are on the axes of each space group's standard setting. Each crystal was relaxed beforehand in r²SCAN+rVV10 in VASP. The learned potential PET-MAD ranked its faces and endings, and with D3 chose the arrangement, and but for magnetic metals and some other magnets set the film's thinning and inner displacements and each slab's far face, which DFT holds as they are. r²SCAN+rVV10 in our DFT code (PAW, 480 eV, dipole correction) relaxed up to 6 Å on each side of the interface, and the same atoms of each slab alone, for up to three pairs of endings. The values are those of the pair with the highest work of separation less the cost of its two cuts, which is the potential's less what the bare slabs gain in DFT. Band edges are those of the unstrained bulk crystals in HSE06, plus any spin–orbit shift from r²SCAN in VASP, lined up by the atoms' potentials in each slab's middle, and followed to the interface along any field there.", "check_against_measurements": {"summary": "The barriers were compared with published measurements on 249 pairs, whatever face was measured and with a pair's two barriers related by its measured gap, and were 0.45 eV off for electrons and 0.53 for holes (root mean square), with the largest misses on wide gaps. Their differences between two substrates under one metal beat predicting none, though for electrons only narrowly without the gaps of over 5 eV, but those between two metals on one substrate didn't: they were 0.44 eV off against 0.38, though 70% of those measured at 0.2 eV or more had the right sign. The works were compared with those of 62 pairs, mostly from liquid drops on ceramics or glass and then raised by 28% (the median by which the solid metals' calculated surface energies exceed their liquids' measured surface tensions), and were 0.76 J/m² too high on average, most of all on nitrides, SiC and diamond, and their differences were worse than predicting none (1.04 against 0.54 J/m²). The dipole is unchecked. Where two metals' barriers were calculated to differ by 0.65 eV or more, the measured difference was typically a third of that, so a ranking of metals is the calculation's, and may not hold in real contacts. The 25 electron barriers that were calculated at 0.6 eV or less, with 1.5 eV or more for holes, were 0.5 eV too low on average. About a fifth of the library was added after this comparison: most of its magnets, ordered alloys and semimetals, every crystal of over 24 atoms, and those with Pr, Nd or a noble gas. Eleven electron barriers with those metals, seven of them Cr's, were then 0.77 eV off, or 0.43 without Cr on BN, which was 2.2 eV too low. Three more were stopped unfinished.", "properties": {"electron barrier": {"bar": "missed, with an error in a change of substrate of 0.63 eV, against a bar of 0.40 and 1.31 for predicting no change", "least_change_taken_as_resolved": "0.65 eV"}, "hole barrier": {"bar": "missed, with an error in a change of substrate of 0.80 eV, against a bar of 0.40 and 1.71 for predicting no change", "least_change_taken_as_resolved": "0.8 eV"}}, "failed": {"a barrier's change between two metals on one substrate": "an error of 0.44 eV, against a bar of 0.40 and 0.38 for predicting no change", "work of separation": "an error in a change of 1.04 J/m², against a bar of 0.45 and 0.54 for predicting no change"}}, "known_limit": "Against measurements of liquid metals on crystals with a gap, this method's works of separation did worse than predicting no change. They are those of ideal, clean faces, and can be many times the measured ones, above all on diamond, SiC and nitrides.", "warnings": ["Nothing tests how far the two crystals would react in time, or whether this interface could be grown. Other faces, endings or oxygen contents can give very different values."], "substrate": {"formula": "YScO3", "space_group": "Pnma", "lattice_lengths_A": [5.715, 7.888, 5.417], "face": "(001)", "cells_in_the_ending": 1, "outer_planes_before_relaxing": "O₂, O at 0.3 Å, Y₂Sc₂ at 1.0 Å, O at 1.7 Å", "on_the_relaxed_bare_face": "each element's outermost atom lies at a depth of 0.0 Å for O, 0.7 Å for Y and 0.8 Å for Sc", "hse06_gap_eV": 6.3, "r2scan_rvv10_gap_without_spin_orbit_coupling_eV": 5.03, "spin_orbit_coupling_included": true, "bare_ionisation_energy_eV": 6.72, "bare_electron_affinity_eV": 0.42}, "film": {"formula": "TiSi2", "space_group": "Fddd", "lattice_lengths_A": [4.777, 8.226, 8.508], "face": "(111)", "cells_in_the_ending": 1, "outer_planes_before_relaxing": "Si, Si at 0.9 Å, Ti at 1.3 Å, Ti at 2.2 Å (the cut goes through a plane of Si₂, and leaves it partly filled, with Si)", "on_the_relaxed_bare_face": "each element's outermost atom lies at a depth of 0.0 Å for Si and 0.9 Å for Ti", "note": "The lattice lengths are the unstrained crystal's, and the bare levels the strained film's.", "bare_work_function_eV": 4.58}, "fit": "2 cells of TiSi₂(111) on 1 of YScO₃(001), with [01-1] along [100], in 45.1 Å² and 118 atoms; the film is strained by +4.0% and −3.6% in the plane and +0.5% along its normal", "values": {"electron_barrier_eV": 2.61, "hole_barrier_eV": 3.69, "work_of_separation_J_per_m2": 1.52, "shortest_distance_across_A": 1.7, "interface_dipole_eV": 1.55}, "standard_errors": {}, "definitions": {"electron_barrier_eV": "The substrate's conduction edge less the Fermi level.", "hole_barrier_eV": "The Fermi level less the substrate's valence edge.", "work_of_separation_J_per_m2": "The energy to part the interface into two relaxed slabs, with the film still strained.", "shortest_distance_across_A": "The shortest distance between an atom of the substrate and one of the film.", "interface_dipole_eV": "How far joining raises the film's levels against the substrate's, from where a common vacuum level puts them."}, "search": ["the learned potential PET-MAD, with D3's dispersion, relaxed 32 placings, and has a work of separation of 1.79 J/m² for this one", "YScO₃ ends, before relaxing and in one cell of its face, in O₂, O at 0.3 Å, Y₂Sc₂ at 1.0 Å, O at 1.7 Å", "TiSi₂ ends, before relaxing and in one cell of its face, in Si, Si at 0.9 Å, Ti at 1.3 Å, Ti at 2.2 Å (the cut goes through a plane of Si₂, and leaves it partly filled, with Si)"], "other_endings": [], "bonding": "shortest distance across 1.70 Å (Si–O, the film's atom first); contacts within 1.17 times their covalent radii and 0.7 Å of both atoms' shortest: Si–O 4.4 per nm² at 1.70–1.75 Å, Ti–O 2.2 per nm² at 2.38 Å, Si–Sc 2.2 per nm² at 2.78 Å, Si–Y 4.4 per nm² at 3.37–3.40 Å, Ti–Y 4.4 per nm² at 3.51–3.70 Å", "structure": {"cell_A": [[5.715, 0.0, 0.0], [0.0, 7.888, 0.0], [0.0, 0.0, 48.0]], "symbols": "O O O Y Sc Sc Y O O O O O O Y Sc Sc Y O O O O O O Y Sc Sc Y O O O O O O Y Sc Sc Y O O O O O O Y Sc Sc Y O O O O O O Y Sc Sc Y O O O O O O Y Sc Sc Y O O O Si Si Ti Ti Si Si Si Si Ti Ti Si Si Si Si Ti Ti Si Si Si Si Ti Ti Si Si Si Si Ti Ti Si Si Si Si Ti Ti Si Si Si Si Ti Ti Si Si Si Si Ti Ti Si Si", "substrate_atoms": 70, "positions_from_the_learned_potential_A": [[2.09, 3.76, 7.39], [2.09, 0.18, 7.39], [0.33, 5.92, 7.65], [3.08, 1.97, 8.13], [0.22, 7.85, 8.17], [0.22, 3.98, 8.17], [2.61, 5.92, 8.16], [5.35, 1.97, 8.42], [4.06, 4.49, 9.24], [4.07, 7.34, 9.24], [1.08, 4.36, 9.93], [1.09, 7.46, 9.93], [2.53, 1.97, 10.2], [5.36, 5.91, 10.71], [2.9, 7.87, 10.88], [2.9, 3.96, 10.88], [0.38, 1.97, 10.99], [3.2, 5.92, 11.58], [4.61, 3.38, 11.92], [4.61, 0.57, 11.92], [1.76, 3.41, 12.55], [1.76, 0.53, 12.55], [0.33, 5.92, 12.87], [3.22, 1.97, 13.47], [0.0, 0.0, 13.57], [0.0, 3.94, 13.57], [2.49, 5.92, 13.68], [5.39, 1.97, 14.28], [3.96, 4.48, 14.6], [3.96, 7.36, 14.6], [1.1, 4.48, 15.26], [1.1, 7.36, 15.26], [2.53, 1.97, 15.58], [5.35, 5.92, 16.18], [2.86, 0.0, 16.28], [2.86, 3.94, 16.28], [0.36, 1.97, 16.39], [3.18, 5.92, 16.98], [4.61, 3.41, 17.31], [4.61, 0.53, 17.31], [1.76, 3.41, 17.97], [1.76, 0.53, 17.97], [0.33, 5.92, 18.29], [3.22, 1.97, 18.89], [0.0, 0.0, 18.99], [0.0, 3.94, 18.99], [2.49, 5.92, 19.09], [5.39, 1.97, 19.69], [3.96, 4.48, 20.02], [3.96, 7.36, 20.02], [1.13, 4.48, 20.68], [1.14, 7.36, 20.67], [2.55, 1.97, 21.03], [5.35, 5.93, 21.59], [2.88, 0.02, 21.73], [2.87, 3.92, 21.69], [0.38, 1.95, 21.74], [3.16, 5.91, 22.39], [4.73, 3.54, 22.55], [4.77, 0.35, 22.54], [1.75, 3.48, 23.51], [1.72, 0.59, 23.44], [0.28, 5.91, 23.85], [2.85, 1.98, 24.84], [5.61, 0.06, 24.33], [5.56, 3.87, 24.3], [2.43, 5.81, 24.41], [5.13, 1.94, 25.04], [3.75, 4.22, 25.29], [3.74, 7.52, 25.07], [1.59, 1.62, 40.61], [1.06, 5.44, 40.09], [2.85, 3.79, 39.7], [5.64, 3.13, 38.93], [4.74, 5.51, 38.29], [1.82, 4.74, 37.61], [3.69, 3.13, 37.27], [0.73, 2.37, 36.33], [5.57, 4.73, 36.0], [2.64, 4.01, 35.11], [4.57, 2.42, 34.77], [4.57, 5.61, 33.86], [0.67, 3.96, 33.54], [3.52, 3.21, 32.63], [5.46, 1.62, 32.29], [5.38, 4.84, 31.42], [1.63, 3.24, 31.1], [4.42, 2.48, 30.08], [3.44, 4.79, 29.85], [0.56, 4.07, 29.16], [5.3, 6.43, 28.49], [5.28, 1.79, 27.45], [4.09, 4.13, 27.0], [0.88, 4.08, 26.89], [4.45, 5.56, 40.61], [3.91, 1.49, 40.09], [5.71, 7.73, 39.7], [2.78, 7.07, 38.93], [1.88, 1.57, 38.29], [4.68, 0.8, 37.61], [0.83, 7.07, 37.27], [3.59, 6.31, 36.33], [2.72, 0.79, 36.0], [5.5, 0.07, 35.11], [1.72, 6.37, 34.77], [1.71, 1.67, 33.86], [3.53, 0.02, 33.54], [0.66, 7.15, 32.63], [2.6, 5.57, 32.29], [2.52, 0.91, 31.4], [4.51, 7.22, 31.07], [1.54, 6.48, 30.18], [0.58, 0.89, 29.71], [3.35, 0.13, 29.13], [2.47, 2.5, 28.45], [2.41, 5.79, 27.9], [1.35, 0.07, 27.18], [3.72, 7.67, 26.76]], "relaxed_positions_A": [[2.09, 3.76, 7.39], [2.09, 0.18, 7.39], [0.33, 5.92, 7.65], [3.08, 1.97, 8.13], [0.22, 7.85, 8.17], [0.22, 3.98, 8.17], [2.61, 5.92, 8.16], [5.35, 1.97, 8.42], [4.06, 4.49, 9.24], [4.07, 7.34, 9.24], [1.08, 4.36, 9.93], [1.09, 7.46, 9.93], [2.53, 1.97, 10.2], [5.36, 5.91, 10.71], [2.9, 7.87, 10.88], [2.9, 3.96, 10.88], [0.38, 1.97, 10.99], [3.2, 5.92, 11.58], [4.61, 3.38, 11.92], [4.61, 0.57, 11.92], [1.76, 3.41, 12.55], [1.76, 0.53, 12.55], [0.33, 5.92, 12.87], [3.22, 1.97, 13.47], [0.0, 0.0, 13.57], [0.0, 3.94, 13.57], [2.49, 5.92, 13.68], [5.39, 1.97, 14.28], [3.96, 4.48, 14.6], [3.96, 7.36, 14.6], [1.1, 4.48, 15.26], [1.1, 7.36, 15.26], [2.53, 1.97, 15.58], [5.35, 5.92, 16.18], [2.86, 0.0, 16.28], [2.86, 3.94, 16.28], [0.36, 1.97, 16.39], [3.18, 5.92, 16.98], [4.61, 3.41, 17.31], [4.61, 0.53, 17.31], [1.76, 3.41, 17.97], [1.76, 0.53, 17.97], [0.33, 5.92, 18.29], [3.22, 1.97, 18.89], [0.0, 0.0, 18.99], [0.0, 3.94, 18.99], [2.49, 5.92, 19.09], [5.39, 1.97, 19.69], [3.96, 4.48, 20.02], [3.96, 7.36, 20.02], [1.13, 4.47, 20.66], [1.14, 7.36, 20.66], [2.55, 1.97, 21.01], [5.35, 5.92, 21.6], [2.88, 0.02, 21.73], [2.88, 3.91, 21.7], [0.39, 1.96, 21.75], [3.15, 5.91, 22.39], [4.74, 3.56, 22.54], [4.77, 0.35, 22.53], [1.75, 3.46, 23.48], [1.71, 0.61, 23.42], [0.29, 5.91, 23.84], [2.87, 1.98, 24.83], [5.62, 0.05, 24.3], [5.57, 3.86, 24.31], [2.43, 5.78, 24.43], [5.13, 1.94, 25.01], [3.74, 4.19, 25.26], [3.72, 7.51, 25.04], [1.58, 1.63, 40.68], [1.04, 5.44, 40.15], [2.84, 3.8, 39.77], [5.62, 3.14, 38.99], [4.72, 5.52, 38.35], [1.81, 4.75, 37.67], [3.67, 3.13, 37.33], [0.72, 2.38, 36.39], [5.56, 4.74, 36.06], [2.62, 4.02, 35.17], [4.56, 2.43, 34.83], [4.55, 5.62, 33.92], [0.66, 3.97, 33.6], [3.5, 3.22, 32.69], [5.44, 1.63, 32.35], [5.39, 4.85, 31.45], [1.6, 3.22, 31.16], [4.41, 2.53, 30.13], [3.46, 4.8, 29.87], [0.71, 4.22, 29.21], [5.28, 6.42, 28.49], [5.26, 1.79, 27.38], [4.02, 4.15, 26.99], [0.84, 4.13, 26.9], [4.43, 5.57, 40.68], [3.9, 1.5, 40.15], [5.69, 7.74, 39.77], [2.76, 7.08, 38.99], [1.86, 1.58, 38.35], [4.67, 0.8, 37.67], [0.81, 7.08, 37.33], [3.58, 6.32, 36.39], [2.7, 0.8, 36.06], [5.48, 0.08, 35.17], [1.7, 6.38, 34.83], [1.69, 1.68, 33.92], [3.51, 0.03, 33.6], [0.65, 7.16, 32.69], [2.58, 5.57, 32.35], [2.52, 0.92, 31.44], [4.49, 7.21, 31.1], [1.56, 6.54, 30.21], [0.56, 0.94, 29.75], [3.34, 0.17, 29.12], [2.46, 2.52, 28.47], [2.43, 5.85, 27.94], [1.39, 0.13, 27.26], [3.73, 7.68, 26.73]], "largest_force_eV_per_A": 0.014}, "run_times": ["structure search with the learned potential PET-MAD and D3 (118 atoms): 306 s on 16 vCPUs (AMD EPYC).", "r²SCAN+rVV10 potentials and edges of a bulk crystal in our DFT code (20 atoms): 13 s on 16 vCPUs (AMD EPYC).", "HSE06 band edges of a bulk crystal in our DFT code (20 atoms): 14 s on 60 vCPUs (AMD EPYC).", "r²SCAN+rVV10 relaxation of a slab in our DFT code, 3 runs (48 to 118 atoms): 39 to 371 s each on 16 vCPUs (AMD EPYC).", "r²SCAN+rVV10 single point of a slab in our DFT code, 3 runs (48 to 118 atoms): 21 to 143 s each on 16 vCPUs (AMD EPYC)."]}